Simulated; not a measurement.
{"formula": "K2YP2S7", "space_group": "C2", "property": "orbital make-up of the electronic states", "method": {"name": "r²SCAN+rVV10, with Löwdin's projections of the states", "program": "our DFT code", "known_error": "In our tests on 61 crystals, our DFT code and VASP agreed within 0.05 eV on a centre and 1 point on a share nine times in ten, but another choice of orbitals often changes a share by 10 to 60% of itself, and typically moves a centre by 0.1 eV, or by 0.3 for an early metal's d and 0.7 for a metal's p."}, "notes": ["Our DFT code projects the states on free atoms' orbitals, made orthogonal by Löwdin's method, and our own script averages over energy, so counts and shares are approximate.", "A shell's centre is the mean energy of the middle 80% of its filled states, over all its element's atoms, and its marks are the means around their 10% and 90% points. Its count includes its share of the bonds, so a formally empty shell has one too.", "Energies are from the valence-band top, and states are counted down to −17 eV. A shell may have gaps between its marks, so its centre is a mean and needn't be a level. Weight in a distant band can pull a mark far out, and the centre too.", "The shares of the highest filled and the lowest empty state are means over any states that are degenerate with them. Those within 0.3 eV can differ, since a flatter band nearby can outweigh that state.", "The rest of the states lies in shells that aren't named, such as most elements' outer s, or in no orbital, as between the atoms. Most metals' empty p shells aren't projected on, so their neighbours' counts and shares take in part of that weight.", "The d shell of Y is wide enough to take in part of the neighbours' states, so its weight in the filled states can be too high.", "The remaining notes are on the crystal's structure and ground state.", "The gap in r²SCAN+rVV10 is typically 20 to 30% too narrow, by our tests."], "caution": "The crystal's structure or ground state is in some doubt; see the notes after the results.", "structure": {"cell": {"a": 22.409, "b": 6.66, "c": 8.455, "beta": 78.21}, "sites": [["K", "4c", 0.0248, 0, 0.2289], ["K", "4c", 0.1934, -0.0332, 0.636], ["Y", "4c", 0.1575, 0.4808, 0.0454], ["P", "4c", 0.032, 0.4971, 0.8815], ["P", "4c", 0.1998, 0.0252, 0.2222], ["S", "4c", 0.019, 0.4965, 0.2855], ["S", "4c", 0.0831, 0.2464, 0.8918], ["S", "4c", 0.0844, 0.7431, 0.8971], ["S", "4c", 0.1446, 0.7836, 0.2867], ["S", "4c", 0.2177, 0.4851, 0.7158], ["S", "4c", 0.1564, 0.2713, 0.3336], ["S", "4c", 0.2183, 0.0901, 0.9785]], "relaxed_in": "r²SCAN+rVV10", "starting_structure": "a guess, made by putting other elements into another crystal's structure, and relaxing or resizing it with learned potentials"}, "values": {"filled_shells": {"K 3p": {"electrons_per_atom": 6.0, "centre_eV": -13.07, "lower_mark_eV": -13.3, "upper_mark_eV": -12.7}, "Y 4d": {"electrons_per_atom": 1.7, "centre_eV": null, "lower_mark_eV": null, "upper_mark_eV": -0.9}, "P 3p": {"electrons_per_atom": 2.9, "centre_eV": null, "lower_mark_eV": null, "upper_mark_eV": -3.4}, "S 3p": {"electrons_per_atom": 4.7, "centre_eV": -2.21, "lower_mark_eV": -5.6, "upper_mark_eV": -0.5}}, "shares_within_0.3_eV_of_the_valence_band_top_percent": {"S 3p": 94, "Y 4d": 2, "P 3p": 1, "the rest": 3}, "shares_within_0.3_eV_of_the_conduction_band_bottom_percent": {"Y 4d": 32, "S 3p": 30, "P 3p": 5, "the rest": 32}, "shares_of_the_highest_filled_state_percent": {"S 3p": 98, "Y 4d": 1, "the rest": 2}, "shares_of_the_lowest_empty_state_percent": {"S 3p": 32, "Y 4d": 28, "P 3p": 6, "the rest": 34}}, "ground_state": {"method": "r²SCAN+rVV10", "program": "our DFT code", "energy_above_hull_meV_per_atom": 16, "magnetic_order": "none"}, "notes_on_the_results": {"notes": ["Part of Y 4d lies far down, among the s bands, which pull its lower mark down to −11.8 eV, and can pull its centre too, which comes out at −3.32 eV, so neither is given as a value.", "Part of P 3p lies far down, among the s bands, which pull its lower mark down to −12.9 eV, and can pull its centre too, which comes out at −7.37 eV, so neither is given as a value.", "The highest energy at which K 3p holds most of the states is −12.92 eV, and the next band begins 0.05 eV above that.", "The remaining notes are on the crystal's structure and ground state.", "The crystal's relaxation moved far from the starting structure.", "The crystal lies 16 meV per atom above another structure of this formula, one built by analogy with a form of K₂NdP₂S₇, in space group P2_1/c."]}, "run_times": {"this_property": ["Our DFT code, r²SCAN+rVV10 single point with density of states (24 atoms, 48 k-points, 567-point k-mesh for the density of states): 3.0 min on 16 vCPUs (Intel Xeon)."]}}